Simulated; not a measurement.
{"title": "Re dissolved in TiN", "series": ["Guests in TiN, between the sites", "Guests in TiN, on the Ti site", "Re in conducting nitrides, between the sites", "Re in conducting nitrides, on a metal's site"], "method": "Plane-wave PAW DFT in our DFT code, in a neutral periodic cell of the ideal crystal, of fixed size, at 0 K, with no zero-point energy or spin–orbit coupling. The learned potential PET-OMat-S 1.0 proposed starting structures, and gives none of the values. r²SCAN relaxed them with quicker settings: a 2×2×2 k-mesh, a smearing of 0.2 eV, coarser grids, larger cores for a host's late metals, and plane waves that fade out around 390 eV. r²SCAN's energies are single points at those structures, on a 6×6×6 mesh (interpolated from a coarser one) with that cutoff at 510 eV and a search for lower electronic and magnetic states, and are extrapolated from a smearing of 0.1 eV to none. PBEsol, RPBE and optB86b-vdW gave single points on the coarse mesh, with spin only where r²SCAN has moments and with those structures stretched to each one's own lattice, and take r²SCAN's correction for the mesh.", "definitions": "A solution energy is that of putting one guest atom in the crystal, and is positive where that costs energy. The guest comes from hexagonal close-packed Re. A removed host atom goes to a reservoir at either of two limits. Each is where the host meets that pure element (hexagonal close-packed Ti; N₂ gas) or, if that comes first, where the other element's vacancies cost nothing. Each method has its own limits, which are named as in r²SCAN. These are outer bounds, which ignore antisites, the host's other compounds and any that the guest would form. A relaxation volume is by how much the defect would swell a free crystal, from the cell's pressure. The strain energy is roughly what that swelling would take off the solution energy, and hasn't been taken off. A route's highest saddle includes the making of any vacancy, and so is its activation energy in equilibrium, along its easiest direction. Routes and sites that aren't listed aren't compared, and may be lower.", "known_errors": "These solution energies haven't been checked against measurements. Interstitials' barriers in compounds haven't been checked against measurements. In tests, a final mesh 1.6 times as dense moved 9 solution energies by 0.03 eV on average (0.9% of their size, and 0.06 eV at most). Cells of twice the size moved 15 solution energies by 0.05 eV on average (1.4% of their size, and 0.19 eV at most). VASP in our DFT code's place moved 9 solution energies by 0.01 eV on average (0.3% of their size, and 0.03 eV at most).", "host": {"name": "TiN", "structure": "rock salt", "space_group": "Fm-3m (225)", "r²SCAN lattice constants, Å": [4.232, 4.232, 4.232], "r²SCAN bulk modulus, GPa": 296, "supercell": "128 sites, at least 11.97 Å from their images", "formation energy, eV per atom": {"r²SCAN": -1.95, "PBEsol": -1.93, "RPBE": -1.52, "optB86b-vdW": -1.94}, "r²SCAN mean Bader charges, e": {"Ti": 1.83, "N": -1.83}, "r²SCAN chemical potentials, in eV from the pure elements'": {"Ti-rich (where N vacancies cost nothing)": {"Ti": -0.89, "N": -3.01}, "N-rich (where Ti vacancies cost nothing)": {"Ti": -3.11, "N": -0.8}}}, "sites": {"on the Ti site": {"solution energy, eV": {"against pure Ti": {"r²SCAN": 4.83, "PBEsol": 4.61, "RPBE": 4.52, "optB86b-vdW": 4.63}, "Ti-rich (where N vacancies cost nothing)": {"r²SCAN": 3.94, "PBEsol": 3.52, "RPBE": 3.54, "optB86b-vdW": 3.68}, "N-rich (where Ti vacancies cost nothing)": {"r²SCAN": 1.73, "PBEsol": 0.98, "RPBE": 1.77, "optB86b-vdW": 1.17}}, "agreement": "r²SCAN, PBEsol, RPBE and optB86b-vdW put its value against pure Ti from 4.52 to 4.83 eV, a spread of 6% of r²SCAN's value.", "in r²SCAN": {"guest's nearest atoms' distances, Å": {"N": [2.15, 2.15, 2.16, 2.16, 2.16, 2.16]}, "guest's Bader charge, e": 1.33, "guest's Bader volume, Å³": 12.5, "guest's moment, μB": 0.0, "relaxation volume, Å³": 0.6, "those distances in the perfect crystal, Å": {"N": [2.12, 2.12, 2.12, 2.12, 2.12, 2.12]}, "guest's distance from the site, Å": 0.01, "largest move of a host atom, Å": 0.05, "strain energy of the fixed cell, eV": 0.0, "atoms around the guest (x y z from it, Å)": "N 0.00 2.15 0.01; N 0.00 -0.01 -2.15; N 2.16 -0.01 0.01; N -2.16 -0.01 0.01; N 0.00 -2.16 0.01; N 0.00 -0.01 2.16; Ti -2.11 0.00 -2.10; Ti 0.00 2.10 -2.10; Ti 2.11 2.10 0.00; Ti 0.00 -2.11 -2.10; Ti 2.11 -0.01 -2.10; Ti 0.00 2.10 2.12; Ti -2.11 2.10 0.01; Ti -2.11 -2.12 0.01; Ti 2.11 -0.01 2.12; Ti 2.11 -2.12 0.01; Ti -2.11 -0.01 2.12; Ti 0.00 -2.12 2.12"}}, "added, as an interstitial": {"solution energy, eV": {"r²SCAN": 11.11, "PBEsol": 11.08, "RPBE": 10.33, "optB86b-vdW": 10.85}, "agreement": "r²SCAN, PBEsol, RPBE and optB86b-vdW put it from 10.33 to 11.11 eV, a spread of 7% of r²SCAN's value.", "in r²SCAN": {"form": "The guest lies off the sites, 1.05 Å from the nearest. Empty or shared site: Ti (1.0 Å from the guest). An atom of Ti (2.1 Å from the guest) lies off the sites, 1.91 Å from an atom of N.", "guest's nearest atoms' distances, Å": {"N": [1.94, 1.94, 1.94], "Ti": [2.14, 2.46, 2.46, 2.46]}, "guest's Bader charge, e": 0.48, "guest's Bader volume, Å³": 13.6, "guest's moment, μB": 0.0, "relaxation volume, Å³": 25.9, "atoms around the guest (x y z from it, Å)": "N -1.74 0.60 0.60; N 0.60 -1.74 0.60; N 0.60 0.60 -1.74; Ti 1.24 1.24 1.24; Ti -1.67 -1.67 0.66; Ti -1.67 0.66 -1.67; Ti 0.66 -1.67 -1.67; N -1.55 -1.55 -1.56; N 0.66 2.96 0.66; N 2.96 0.66 0.66; N 0.67 0.66 2.96; Ti -1.48 0.60 2.70; Ti 0.60 -1.48 2.70; Ti -1.48 2.71 0.60; Ti 2.71 -1.48 0.60; Ti 0.60 2.71 -1.49; Ti 2.71 0.60 -1.49; N -1.52 -1.52 2.73; N -1.52 2.73 -1.52; N 2.73 -1.52 -1.52", "strain energy of the fixed cell, eV": 0.51}}}, "compared": {"Ti-rich (where N vacancies cost nothing)": {"lowest of these sites": {"r²SCAN": "Ti site", "PBEsol": "Ti site", "RPBE": "Ti site", "optB86b-vdW": "Ti site"}, "each route's highest saddle over the guest on its lowest site, eV": {"as an interstitial": {"r²SCAN": 8.42, "PBEsol": 8.91, "RPBE": 8.01, "optB86b-vdW": 8.45}}}, "N-rich (where Ti vacancies cost nothing)": {"lowest of these sites": {"r²SCAN": "Ti site", "PBEsol": "Ti site", "RPBE": "Ti site", "optB86b-vdW": "Ti site"}, "each route's highest saddle over the guest on its lowest site, eV": {"as an interstitial": {"r²SCAN": 10.63, "PBEsol": 11.45, "RPBE": 9.77, "optB86b-vdW": 10.96}}}}, "run_times": ["r²SCAN relaxation of the perfect supercell, in our DFT code (128 atoms): 56 s on 16 vCPUs (AMD EPYC).", "r²SCAN single points at the full cutoff, on the fine mesh with a search for lower electronic states, and on the coarse mesh, in our DFT code (128 atoms): 344 s on 32 vCPUs (AMD EPYC).", "single points in PBEsol, RPBE, optB86b-vdW, in our DFT code (128 atoms): 128 s on 8 vCPUs (AMD EPYC).", "relaxations of a reference crystal or molecule in each functional, in our DFT code, 8 runs (2 atoms): 6 to 15 s each on 8 vCPUs (AMD EPYC).", "a search for single sites' forms with the learned potential PET-OMat-S 1.0, which only proposes structures (128 atoms): 66 s on 4 vCPUs (AMD EPYC).", "r²SCAN relaxations of one site, in our DFT code (128 atoms): 248 s on 8 vCPUs (AMD EPYC 9755).", "r²SCAN single points at the full cutoff, on the fine mesh with a search for lower electronic states, and on the coarse mesh, in our DFT code, 4 runs (128 to 129 atoms): 36 to 43 s each on one H100.", "single points in PBEsol, RPBE, optB86b-vdW, in our DFT code, 2 runs (128 to 129 atoms): 11 to 19 s each on one H100.", "a search for forms and paths with the learned potential PET-OMat-S 1.0, which only proposes structures (129 atoms): 951 s on 8 vCPUs (AMD EPYC).", "a stretch of the search for the lowest path, which is many r²SCAN relaxations and elastic bands, in our DFT code (129 atoms): 90 s on one H100."]}